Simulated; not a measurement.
{"formula": "AgGaCr4Se8", "space_group": "F-43m", "property": "phonon spectrum", "method": {"name": "harmonic phonons by finite displacements in r²SCAN", "program": "The DFT code for the forces and phonopy 4.13 for the interpolation, with our own scripts for the force constants and sums", "known_error": "In our tests of r²SCAN on magnetic insulators, mostly with a U, the highest optical frequency at Γ, without any longitudinal shift, was typically 1% from the measured one and at worst 35% (17 crystals), and the entropy, which lacks the spins' part, up to 22% too low (4)."}, "notes": ["The force constants are from frozen waves at 3 distinct wavevectors, on a superlattice that is at least 15 Å across.", "The sums over the modes are given whether or not the crystal survives to each temperature, and leave out anharmonicity, thermal expansion and the spins' part.", "An instability between the calculated wavevectors could be missed, as could a weak one to a uniform strain.", "The Debye temperature is that of a Debye spectrum with the same mean frequency, and can lie far from the usual one, which rests on the sound waves.", "The dispersion's lines are in the reciprocal axes of the conventional cell, and run from Γ up to the wave that doubles the primitive cell. A point with * is interpolated, which is least sure for the lowest branches, and can make a real mode imaginary. Without the LO–TO splitting, its longitudinal modes may be too low at ζ = 0, and any interpolated point is less sure.", "The remaining notes are on the crystal's structure and ground state.", "r²SCAN can choose the wrong magnetic order, or give one to a crystal that really has none."], "caution": "Some of these results are doubtful; see the notes after them.", "values": {"has_imaginary_modes": false, "highest_frequency_cm-1": 297, "optical_frequencies_at_gamma_cm-1": [79, 79, 79, 92, 92, 92, 104, 104, 104, 137, 137, 137, 144, 144, 147, 147, 164, 164, 164, 196, 196, 196, 199, 214, 214, 214, 228, 235, 235, 241, 241, 241, 265, 265, 265, 287, 287, 287, 297], "frequencies_at_zone_boundary_cm-1": {"L": [46, 46, 68, 68, 81, 85, 88, 88, 114, 118, 118, 118, 127, 133, 133, 144, 147, 147, 153, 153, 162, 162, 181, 191, 191, 196, 213, 213, 223, 229, 237, 237, 237, 249, 249, 260, 260, 273, 273, 279, 288, 292], "X": [54, 54, 78, 78, 86, 92, 92, 98, 107, 116, 116, 120, 126, 126, 138, 138, 142, 148, 150, 150, 164, 164, 185, 189, 190, 190, 212, 212, 228, 228, 235, 238, 246, 246, 252, 264, 264, 265, 273, 273, 279, 286]}, "dispersion_cm-1": {"(ζ, 0, 0)": {"ζ = 0": [0, 0, 0, 79, 79, 79, 92, 92, 92, 104, 104, 104, 137, 137, 137, 144, 144, 147, 147, 164, 164, 164, 197, 197, 197, 199, 214, 214, 214, 228, 235, 235, 241, 241, 241, 265, 265, 265, 287, 287, 287, 297], "ζ = 1/2*": [37, 37, 65, 77, 77, 83, 93, 93, 99, 103, 108, 108, 131, 141, 141, 145, 145, 147, 148, 159, 162, 162, 186, 193, 193, 196, 213, 213, 222, 229, 235, 239, 240, 244, 244, 265, 265, 270, 281, 281, 283, 291], "ζ = 1": [54, 54, 78, 78, 86, 92, 92, 98, 107, 116, 116, 120, 126, 126, 138, 138, 142, 148, 150, 150, 164, 164, 185, 189, 190, 190, 212, 212, 228, 228, 235, 238, 246, 246, 252, 264, 264, 265, 273, 273, 279, 286]}, "(ζ, ζ, 0)": {"ζ = 0": [0, 0, 0, 79, 79, 79, 92, 92, 92, 104, 104, 104, 137, 137, 137, 144, 144, 147, 147, 164, 164, 164, 197, 197, 197, 199, 214, 214, 214, 228, 235, 235, 241, 241, 241, 265, 265, 265, 287, 287, 287, 297], "ζ = 1/2*": [43, 52, 69, 74, 82, 88, 94, 95, 99, 103, 107, 121, 135, 135, 143, 143, 145, 149, 152, 152, 155, 164, 184, 191, 191, 195, 213, 214, 223, 229, 236, 237, 239, 247, 249, 259, 266, 272, 276, 279, 285, 289], "ζ = 1": [54, 54, 78, 78, 86, 92, 92, 98, 107, 116, 116, 120, 126, 126, 138, 138, 142, 148, 150, 150, 164, 164, 185, 189, 190, 190, 212, 212, 228, 228, 235, 238, 246, 246, 252, 264, 264, 265, 273, 273, 279, 286]}, "(ζ, ζ, ζ)": {"ζ = 0": [0, 0, 0, 79, 79, 79, 92, 92, 92, 104, 104, 104, 137, 137, 137, 144, 144, 147, 147, 164, 164, 164, 197, 197, 197, 199, 214, 214, 214, 228, 235, 235, 241, 241, 241, 265, 265, 265, 287, 287, 287, 297], "ζ = 1/4*": [28, 28, 61, 75, 75, 85, 88, 91, 91, 109, 109, 111, 136, 136, 141, 146, 146, 149, 149, 153, 164, 164, 188, 194, 194, 197, 213, 213, 220, 229, 236, 236, 239, 244, 244, 263, 263, 274, 280, 280, 287, 294], "ζ = 1/2": [46, 46, 68, 68, 81, 85, 88, 88, 114, 118, 118, 118, 127, 133, 133, 144, 147, 147, 153, 153, 162, 162, 181, 191, 191, 196, 213, 213, 223, 229, 237, 237, 237, 249, 249, 260, 260, 273, 273, 279, 288, 292]}}, "density_of_states": {"bin_width_cm-1": 20, "percent_of_modes": [0, 1, 4, 5, 10, 7, 8, 14, 4, 10, 5, 10, 6, 12, 5]}, "mean_frequency_cm-1": 173, "mean_frequency_by_element_cm-1": {"Ag": 99, "Ga": 159, "Cr": 223, "Se": 159}, "debye_temperature_of_the_mean_frequency_K": 332, "widest_gap_cm-1": 16, "branch_groups": [{"branches": 22, "range_cm-1": [0, 165], "kinetic_energy_percent": {"Se": 69, "Cr": 12, "Ag": 12}}, {"branches": 4, "range_cm-1": [181, 199], "kinetic_energy_percent": {"Se": 76, "Cr": 14}}, {"branches": 9, "range_cm-1": [211, 252], "kinetic_energy_percent": {"Se": 44, "Cr": 41, "Ga": 14}}, {"branches": 7, "range_cm-1": [259, 297], "kinetic_energy_percent": {"Cr": 72, "Se": 26}}], "zero_point_energy_meV_per_atom": 32.2, "vibrational_free_energy_meV_per_atom": {"50 K": 32, "100 K": 28, "200 K": 10, "298 K": -19, "600 K": -151, "1000 K": -386}, "vibrational_entropy_J_per_K_mol_atoms": {"50 K": 3.3, "100 K": 10.8, "200 K": 23.9, "298 K": 32.9, "600 K": 49.7, "1000 K": 62.3}, "isochoric_heat_capacity_J_per_K_mol_atoms": {"50 K": 6.7, "100 K": 15.3, "200 K": 21.6, "298 K": 23.3, "600 K": 24.5, "1000 K": 24.8}, "isochoric_specific_heat_at_298_K_J_per_g_K": 0.321, "mean_on_site_force_constant_N_per_m": {"Ag": 77, "Ga": 118, "Cr": 167, "Se": 135}, "rms_displacement_along_one_axis_at_298_K_Å": {"Ag": 0.112, "Ga": 0.09, "Cr": 0.086, "Se": 0.088}, "rms_displacement_along_one_axis_at_0_K_Å": {"Ag": 0.044, "Ga": 0.043, "Cr": 0.043, "Se": 0.04}}, "structure": {"cell": {"a": 10.648}, "sites": [["Ag", "4a", 0, 0, 0], ["Ga", "4c", 0.25, 0.25, 0.25], ["Cr", "16e", 0.6287, 0.6287, 0.6287], ["Se", "16e", 0.3838, 0.3838, 0.3838], ["Se", "16e", 0.8616, 0.8616, 0.8616]], "relaxed_in": "r²SCAN", "starting_structure": "a guess, made by putting other elements into another crystal's structure, and relaxing or resizing it with learned potentials"}, "ground_state": {"method": "r²SCAN", "program": "dft", "energy_above_hull_meV_per_atom": 0, "magnetic_order": "ferromagnetic"}, "notes_on_the_results": {"notes": ["With so small a gap the electrons are smeared by 0.15 eV, as a metal's are, which can put some of them across it.", "The band gap in r²SCAN is too small for Born charges, so the LO–TO splitting is left out near Γ, and the top of each band of modes may be too low. So may the highest frequency, and any gap between the bands may be too wide or not be real.", "The zone's boundary is listed only where a wave doubles the cell. The softest mode there has 57% of its kinetic energy on Se, 22% on Ag and 20% on Cr, and moves the atoms mostly across the wavevector. Ag moves furthest.", "The forces are those of its calculated ferromagnetic order at 0 K.", "The remaining notes are on the crystal's structure and ground state.", "The gap depends on the magnetic order: on the k-points of the final runs in r²SCAN, an order with opposed spins at +1.1 meV per Cr has a gap about 0.6 eV wider than the given order's.", "Calculated moments can open a gap as narrow as this crystal's in one that is really a metal, as r²SCAN's do in TaSe₂, though a real gap may also be wider."]}, "run_times": {"this_property": ["r²SCAN single point, 25 runs (spin-polarised): from 42 s (14 atoms, 8×8×8 k-mesh) to 23 min (28 atoms, 256 k-points) on 16 vCPUs, summing to 4.1 h.", "phonopy, phonon spectrum and thermal properties from given force constants (14 atoms): 1 s on 4 vCPUs (AMD EPYC).", "phonopy, phonon density of states from given force constants (14 atoms): 1 s on 4 vCPUs (AMD EPYC).", "phonopy, phonon dispersion from given force constants (14 atoms): 2 s on 4 vCPUs (AMD EPYC).", "Together these used 66 vCPU-hours."]}}